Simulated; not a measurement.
{"formula": "Zr5ZnIn3", "space_group": "P6_3/mcm", "property": "magnetic ground state among collinear orders", "method": {"name": "r²SCAN", "program": "dft", "known_error": "On metals with no moment on V to Ni or in an f shell in our tests, it told rightly whether a magnet has a net moment or is an antiferromagnet in 4 of 7, gave moments to 7 of 18 that have no magnetic order, and made weak magnets' moments several times too large. Its competing phases and elements may have used any of our builds. Put on one zero, their energies agreed within 0.13 meV per atom in nine of ten, but about one magnetic run in fifty ended in another state."}, "notes": ["The moments are spins alone, and a site's is that within a sphere whose radius is about 0.4 of its atom's shortest bond.", "A label such as Zr1 counts that element's sites, in the structure's order."], "caution": "Some of these results are doubtful; see the notes after them.", "structure": {"cell": {"a": 8.71, "c": 5.931}, "sites": [["Zr", "4d", "1/3", "2/3", 0], ["Zr", "6g", 0.2703, 0, 0.25], ["Zn", "2b", 0, 0, 0], ["In", "6g", 0.6198, 0, 0.25]], "relaxed_in": "r²SCAN", "starting_structure": "a guess, made by putting other elements into another crystal's structure, and relaxing or resizing it with learned potentials"}, "values": {"magnetic_order": "antiferromagnetic", "kind_of_order_is_decided_in_this_method": true, "net_moment_μB_per_formula_unit": 0.0, "site_moments_μB": {"Zr1": [0.28, -0.28]}, "list_of_orders": [{"order": "the ground state's order (spins opposed in half of the Zr1–Zr1 pairs at 2.96 Å and all at 5.03 Å)", "energy_meV_per_magnetic_atom": -13.2}, {"order": "spins opposed in half of the Zr1–Zr1 pairs at 2.96 Å and 2/3 at 5.03 Å", "energy_meV_per_magnetic_atom": -10.7}, {"order": "spins opposed in half of the Zr1–Zr1 pairs at 2.96 Å and 1/3 at 5.03 Å", "energy_meV_per_magnetic_atom": -9.3}, {"order": "spins opposed in half of the Zr1–Zr1 pairs at 2.96 Å and none at 5.03 Å", "energy_meV_per_magnetic_atom": -7.6}, {"order": "no moments", "energy_meV_per_magnetic_atom": 0}]}, "ground_state": {"method": "r²SCAN", "program": "dft", "energy_above_hull_meV_per_atom": 0}, "notes_on_the_results": {"notes": ["By their coarse meshes of k-points, the list's energies can be several meV off.", "Spins are opposed in half of the Zr1–Zr1 pairs at 2.97 Å. Only some starts reach its moments, and DFT often gives such a metal moments that the real one lacks, so this one's may not be real.", "This is the lowest state found from 15 collinear starts. The list's distances and energies, per magnetic atom, are from rougher runs with fewer k-points, on the structure relaxed from parallel spins. With the two compared states relaxed and with the full k-points, this state lies 14.9 meV per magnetic atom below the state without moments. The atoms that count as magnetic here are 2/5 of the Zr.", "In its magnetic order, a distortion shifts atoms by up to 0.01 Å, which is averaged out in the structure that is given."]}}